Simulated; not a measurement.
{"formula": "Na6PoO6", "space_group": "R-3", "property": "effective masses", "method": {"name": "r²SCAN without spin–orbit coupling or phonons, as the bare bands' conductivity masses, averaged over each edge's carriers at 300 K", "program": "The DFT code and BoltzTraP2 26.3.1"}, "notes": ["A carrier's mass is the harmonic mean over directions.", "The distance to the next band is the least at one k-point, among the states within 0.1 eV of the edge.", "Spin–orbit coupling on its heavy atoms can change the masses markedly.", "Coordinates of k are in the reciprocal axes of the conventional cell.", "The remaining notes are on the crystal's structure and ground state.", "Nearly all the compounds of Po from which the hull is built are copies of like elements' compounds, so a missing competing phase is likelier than usual."], "caution": "Some of these results are doubtful; see the notes after them.", "values": {"electron_mass_mₑ": 0.49, "electron_masses_by_direction_mₑ": {"in the ab plane": 0.52, "along c": 0.44}, "electron_density_of_states_mass_mₑ": 0.47, "effective_density_of_conduction_states_at_300_K_per_cm3": 8.2e+18, "conduction_bottom_at": "Γ", "distance_to_the_next_conduction_band_eV": 2.97, "hole_mass_mₑ": 15, "hole_masses_by_direction_mₑ": {"in the ab plane": 13, "along c": 21}, "hole_density_of_states_mass_mₑ": 28, "effective_density_of_valence_states_at_300_K_per_cm3": 3.7e+21, "valence_top_at": "zone-boundary point k = (0.5, 0.5, 0)", "distance_to_the_next_valence_band_eV": 0.0}, "structure": {"cell": {"a": 9.036, "c": 7.51}, "sites": [["Na", "18f", 0.0459, 0.2615, 0.6684], ["Po", "3a", 0, 0, 0], ["O", "18f", 0.0468, 0.2056, 0.1618]], "relaxed_in": "r²SCAN", "starting_structure": "a guess, made by putting other elements into another crystal's structure, with its cell estimated from like compounds, by learned potentials and a fit to DFT's volumes"}, "ground_state": {"method": "r²SCAN", "program": "dft", "energy_above_hull_meV_per_atom": 0, "magnetic_order": "none"}, "notes_on_the_results": {"notes": ["HSE06 puts the valence top at zone-boundary point k = (0.5, 0, 0.5), so the holes' masses may differ from these.", "The remaining notes are on the crystal's structure and ground state.", "Spin–orbit coupling narrows the gap in r²SCAN little, if at all. In our tests on such compounds of Pb, Bi or Po, that gap was typically 20 to 30% narrower than HSE06's, which may itself be too wide."], "on_the_method": {"known_error": "We have no test on bands as narrow as its holes', whose masses depend strongly on the functional, and whose real carriers often hop as small polarons, while in our tests the electrons' masses of 12 semiconductors were 8% off HSE06's."}}, "run_times": {"this_property": ["r²SCAN single point with band energies (13 atoms, 4×4×4 k-mesh, bands at 60 k-points): 7 s on 4 vCPUs (AMD EPYC).", "r²SCAN single point with band energies, 4 runs (13 atoms, 4×4×4 k-mesh): from 6 s (bands at 91 k-points) to 16 s (bands at 320 k-points) on 16 vCPUs, summing to 45 s.", "BoltzTraP2, band interpolation and Boltzmann transport (13 atoms, 6 bands, 410 irreducible k-points): 10 s on 4 vCPUs (AMD EPYC).", "Together these used 13 vCPU-minutes."]}}